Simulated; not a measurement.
{"series": "Wet etching by NH₂O⁻, with 3 further water molecules: Si–NHSiH₃, with OH or F on the centre", "what_changes": "the number of F groups on the centre", "about": "These values are gathered from the members' own records, and the series may have further members that aren't given here. A pair of members is compared in the methods that have both. The methods disagree on it if two put it in opposite orders, each by more than any stated margin, and it's otherwise too close to tell if one is within that margin. Signs are counted likewise. A percentage is null where the mean size is within the margin. Agreement between methods doesn't show that they're right.", "quantities": [{"quantity": "the free-energy barrier at 25 °C, in kJ/mol, as the largest rise from the separate reactants, their complex or an intermediate", "methods_and_checks": ["Each cluster is a free molecule, whose name gives the bond that breaks after a dash, or as atoms 1 and 2 of its SMILES, and one step's rate isn't a film's etch rate. The functionals' values are def2-TZVPD single points by PySCF 2.15.1, in SMD water unless another continuum is named, on B3LYP-D4's structures, which a learned potential proposed, and with B3LYP-D4's vibrations. Any CCSD(T) is Psi4 1.11's DLPNO, with MP2's correction to the basis limit and ωB97M-V's solvation. The separate reactants are the cluster alone, and the etchant with its waters, each at 1 mol/L but for water, which is pure. Every method's barrier is along the path whose top is the lowest found by ωB97M-V, though it may start from a minimum beside that path, and every method's highest free energy is on that same path, which needn't be the lowest by the other methods. These calculations missed their check against measurements. ωB97M-V's barriers are 13 kJ/mol (17%) off on average for molecules in water, and order 49 of 53 clearly different pairs rightly, but its differences are about as far off as the measured ones are large. Against films' etch rates it's 27 kJ/mol (30%) off for Si, Ge and their compounds, and 44 (54%) too low for metals' oxides. It orders only 24 of 35 clear pairs of films rightly, and wrongly makes nitride faster than silica in dilute HF, and Ge slower than Si in H₂O₂."], "members": [{"member": "Si(OH)₃–NHSiH₃", "note": "Associative.", "ωB97M-V": 54.3, "PBE0-D3(BJ)": 58.7, "r²SCAN-D4": 50.2, "LC-ωPBE-D3(BJ)": 53.0, "ωB97M-V in C-PCM": 60.3}, {"member": "SiF₃–NHSiH₃", "note": "Associative.", "ωB97M-V": 37.6, "PBE0-D3(BJ)": 43.5, "r²SCAN-D4": 41.4, "LC-ωPBE-D3(BJ)": 40.5, "CCSD(T)": 44.3, "ωB97M-V in C-PCM": 34.9}], "agreement": {"margin": 4.0, "all methods": {"on_each_member's_sign": {"agree": 2, "disagree": 0}, "on_each_pair's_order": {"agree": 1, "disagree": 0}}, "PBE0-D3(BJ) against ωB97M-V": {"on_each_member's_sign": {"agree": 2, "disagree": 0}, "on_each_pair's_order": {"agree": 1, "disagree": 0}, "mean_difference": 5.15, "mean_absolute_difference_as_percent_of_the_mean_size": 11.2, "mean_absolute_difference_in_changes_between_members_as_percent_of_their_mean_size": 9.0}, "r²SCAN-D4 against ωB97M-V": {"on_each_member's_sign": {"agree": 2, "disagree": 0}, "on_each_pair's_order": {"agree": 1, "disagree": 0}, "mean_difference": -0.15, "mean_absolute_difference_as_percent_of_the_mean_size": 8.6, "mean_absolute_difference_in_changes_between_members_as_percent_of_their_mean_size": 47.3}, "LC-ωPBE-D3(BJ) against ωB97M-V": {"on_each_member's_sign": {"agree": 2, "disagree": 0}, "on_each_pair's_order": {"agree": 1, "disagree": 0}, "mean_difference": 0.8, "mean_absolute_difference_as_percent_of_the_mean_size": 4.6, "mean_absolute_difference_in_changes_between_members_as_percent_of_their_mean_size": 25.1}, "ωB97M-V in C-PCM against ωB97M-V": {"on_each_member's_sign": {"agree": 2, "disagree": 0}, "on_each_pair's_order": {"agree": 1, "disagree": 0}, "mean_difference": 1.65, "mean_absolute_difference_as_percent_of_the_mean_size": 9.5, "mean_absolute_difference_in_changes_between_members_as_percent_of_their_mean_size": 52.1}}}, {"quantity": "the path's highest free energy above the separate reactants at 25 °C, in kJ/mol", "methods_and_checks": ["Each cluster is a free molecule, whose name gives the bond that breaks after a dash, or as atoms 1 and 2 of its SMILES, and one step's rate isn't a film's etch rate. The functionals' values are def2-TZVPD single points by PySCF 2.15.1, in SMD water unless another continuum is named, on B3LYP-D4's structures, which a learned potential proposed, and with B3LYP-D4's vibrations. Any CCSD(T) is Psi4 1.11's DLPNO, with MP2's correction to the basis limit and ωB97M-V's solvation. The separate reactants are the cluster alone, and the etchant with its waters, each at 1 mol/L but for water, which is pure. Every method's barrier is along the path whose top is the lowest found by ωB97M-V, though it may start from a minimum beside that path, and every method's highest free energy is on that same path, which needn't be the lowest by the other methods. These calculations missed their check against measurements. ωB97M-V's barriers are 13 kJ/mol (17%) off on average for molecules in water, and order 49 of 53 clearly different pairs rightly, but its differences are about as far off as the measured ones are large. Against films' etch rates it's 27 kJ/mol (30%) off for Si, Ge and their compounds, and 44 (54%) too low for metals' oxides. It orders only 24 of 35 clear pairs of films rightly, and wrongly makes nitride faster than silica in dilute HF, and Ge slower than Si in H₂O₂."], "members": [{"member": "Si(OH)₃–NHSiH₃", "ωB97M-V": 44.4, "PBE0-D3(BJ)": 43.9, "r²SCAN-D4": 34.1, "LC-ωPBE-D3(BJ)": 47.1, "ωB97M-V in C-PCM": 42.5}, {"member": "SiF₃–NHSiH₃", "ωB97M-V": 22.2, "PBE0-D3(BJ)": 21.5, "r²SCAN-D4": 21.2, "LC-ωPBE-D3(BJ)": 27.2, "CCSD(T)": 27.8, "ωB97M-V in C-PCM": 16.1}], "agreement": {"margin": 4.0, "all methods": {"on_each_member's_sign": {"agree": 2, "disagree": 0}, "on_each_pair's_order": {"agree": 1, "disagree": 0}}, "PBE0-D3(BJ) against ωB97M-V": {"on_each_member's_sign": {"agree": 2, "disagree": 0}, "on_each_pair's_order": {"agree": 1, "disagree": 0}, "mean_difference": -0.6, "mean_absolute_difference_as_percent_of_the_mean_size": 1.8, "mean_absolute_difference_in_changes_between_members_as_percent_of_their_mean_size": 0.9}, "r²SCAN-D4 against ωB97M-V": {"on_each_member's_sign": {"agree": 2, "disagree": 0}, "on_each_pair's_order": {"agree": 1, "disagree": 0}, "mean_difference": -5.65, "mean_absolute_difference_as_percent_of_the_mean_size": 17.0, "mean_absolute_difference_in_changes_between_members_as_percent_of_their_mean_size": 41.9}, "LC-ωPBE-D3(BJ) against ωB97M-V": {"on_each_member's_sign": {"agree": 2, "disagree": 0}, "on_each_pair's_order": {"agree": 1, "disagree": 0}, "mean_difference": 3.85, "mean_absolute_difference_as_percent_of_the_mean_size": 11.6, "mean_absolute_difference_in_changes_between_members_as_percent_of_their_mean_size": 10.4}, "ωB97M-V in C-PCM against ωB97M-V": {"on_each_member's_sign": {"agree": 2, "disagree": 0}, "on_each_pair's_order": {"agree": 1, "disagree": 0}, "mean_difference": -4.0, "mean_absolute_difference_as_percent_of_the_mean_size": 12.0, "mean_absolute_difference_in_changes_between_members_as_percent_of_their_mean_size": 18.9}}}]}